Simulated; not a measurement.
{"title": "W dissolved in ordered Ta₄N₃", "series": ["Guests in ordered Ta₄N₃, between the sites", "Guests in ordered Ta₄N₃, on the Ta site", "W in conducting nitrides, between the sites", "W in conducting nitrides, on a metal's site"], "method": "Plane-wave PAW DFT in our DFT code, in a neutral periodic cell of the ideal crystal, of fixed size, at 0 K, with no zero-point energy or spin–orbit coupling. The learned potentials PET-MAD-S 1.6 and PET-OMat-S 1.0 proposed starting structures, and give none of the values. r²SCAN relaxed them with quicker settings: a 2×2×2 k-mesh, a smearing of 0.2 eV, coarser grids, larger cores for a host's late metals, and plane waves that fade out around 390 eV. r²SCAN's energies are single points at those structures, on a 6×6×6 mesh (interpolated from a coarser one) with that cutoff at 510 eV and a search for lower electronic and magnetic states, and are extrapolated from a smearing of 0.1 eV to none. PBEsol, RPBE and optB86b-vdW gave single points on the coarse mesh, with spin only where r²SCAN has moments and with those structures stretched to each one's own lattice, and take r²SCAN's correction for the mesh. Tantalum has 13 valence electrons.", "definitions": "A solution energy is that of putting one guest atom in the crystal, and is positive where that costs energy. The guest comes from body-centred cubic W. A removed host atom joins its own pure element (body-centred cubic Ta; N₂ gas), so energies for different sites aren't for one equilibrium. A relaxation volume is by how much the defect would swell the crystal at a fixed shape (which the bulk modulus also assumes), from the cell's pressure. The strain energy is roughly what that swelling would take off the solution energy, and hasn't been taken off.", "known_errors": "These solution energies haven't been checked against measurements. In tests, a final mesh 1.6 times as dense moved 9 solution energies by 0.03 eV on average (0.9% of their size, and 0.06 eV at most). Cells of twice the size moved 15 solution energies by 0.05 eV on average (1.4% of their size, and 0.19 eV at most). VASP in our DFT code's place moved 9 solution energies by 0.01 eV on average (0.3% of their size, and 0.03 eV at most).", "host": {"name": "ordered Ta₄N₃", "structure": "Nb₄N₃ type, which is rock salt with ordered vacancies on a quarter of the nitrogen sites", "space_group": "I4/mmm (139)", "r²SCAN lattice constants, Å": [4.381, 4.381, 8.578], "r²SCAN bulk modulus, GPa": 324, "supercell": "112 sites, at least 12.26 Å from their images", "formation energy, eV per atom": {"r²SCAN": -1.06, "PBEsol": -1.1, "RPBE": -0.75, "optB86b-vdW": -1.09}, "r²SCAN mean Bader charges, e": {"Ta": 1.41, "N": -1.89}}, "sites": {"on the Ta site": {"solution energy, eV": {"against pure Ta": {"r²SCAN": 1.5, "PBEsol": 1.35, "RPBE": 1.37, "optB86b-vdW": 1.36}}, "agreement": "r²SCAN, PBEsol, RPBE and optB86b-vdW put it from 1.35 to 1.50 eV, a spread of 10% of r²SCAN's value.", "in r²SCAN": {"guest's nearest atoms' distances, Å": {"N": [2.13, 2.13, 2.17, 2.17]}, "guest's Bader charge, e": 0.88, "guest's Bader volume, Å³": 14.7, "guest's moment, μB": 0.0, "relaxation volume, Å³": -1.7, "those distances in the perfect crystal, Å": {"N": [2.14, 2.14, 2.19, 2.19]}, "guest's distance from the site, Å": 0.0, "largest move of a host atom, Å": 0.02, "strain energy of the fixed cell, eV": 0.0, "atoms around the guest (x y z from it, Å)": "N 0.00 0.00 2.13; N 0.00 0.00 -2.13; N 0.00 2.17 0.00; N 0.00 -2.17 0.00; Ta 2.19 0.00 1.99; Ta -2.19 0.00 1.99; Ta -2.19 0.00 -1.99; Ta 2.19 0.00 -1.99; Ta -2.18 2.18 0.00; Ta -2.18 -2.18 0.00; Ta 2.18 -2.18 0.00; Ta 2.18 2.18 0.00; Ta 0.00 2.19 2.28; Ta 0.00 -2.19 2.28; Ta 0.00 2.19 -2.29; Ta 0.00 -2.19 -2.29", "each Wyckoff site's energy over the lowest, with the quicker settings, eV": [["4c", 0.0], ["4e", 0.31]]}}, "added, as an interstitial": {"solution energy, eV": {"r²SCAN": 9.23, "PBEsol": 8.99, "RPBE": 8.73, "optB86b-vdW": 8.8}, "agreement": "r²SCAN, PBEsol, RPBE and optB86b-vdW put it from 8.73 to 9.23 eV, a spread of 5% of r²SCAN's value.", "in r²SCAN": {"form": "The guest lies off the sites, 1.68 Å from the nearest. Empty or shared site: Ta (1.7 Å from the guest). An atom of Ta (2.4 Å from the guest) lies off the sites, 2.06 Å from an atom of N.", "guest's nearest atoms' distances, Å": {"N": [2.28, 2.28, 2.33], "Ta": [2.38, 2.38, 2.39, 2.63, 2.75, 2.75]}, "guest's Bader charge, e": -0.2, "guest's Bader volume, Å³": 14.9, "guest's moment, μB": 0.0, "relaxation volume, Å³": 20.2, "atoms around the guest (x y z from it, Å)": "N 0.52 1.58 1.56; N -1.58 -0.52 1.56; N -1.61 1.61 -0.48; Ta 0.71 2.17 -0.67; Ta -2.17 -0.71 -0.67; Ta 0.85 -0.86 2.06; Ta 0.47 -0.47 -2.54; Ta 2.67 -0.47 -0.46; Ta 0.47 -2.67 -0.46; Ta -1.65 1.65 1.84; N 0.56 1.78 -2.72; N -1.78 -0.56 -2.72; N 2.77 1.74 -0.49; N -1.74 -2.77 -0.49; N 2.86 -0.53 1.69; N 0.53 -2.86 1.69", "strain energy of the fixed cell, eV": 0.31}}}, "notes_on_the_results": {"doubts": ["In r²SCAN this ideal crystal would gain by forming vacancies at any chemical potentials, so a real one probably differs from it, and nothing is given for an equilibrium."]}, "run_times": ["r²SCAN relaxation of the perfect supercell, in our DFT code (112 atoms): 73 s on 16 vCPUs (AMD EPYC).", "r²SCAN single points at the full cutoff, on the fine mesh with a search for lower electronic states, and on the coarse mesh, in our DFT code, 6 runs (112 to 113 atoms): 1,028 to 5,053 s each on 16 vCPUs (AMD EPYC, Intel Xeon).", "single points in PBEsol, RPBE, optB86b-vdW, in our DFT code, 3 runs (112 to 113 atoms): 108 to 2,041 s each on 8 vCPUs (AMD EPYC, Intel Xeon).", "relaxations of a reference crystal or molecule in each functional, in our DFT code, 8 runs (1 to 7 atoms): 5 to 128 s each on 8 vCPUs (AMD EPYC).", "a search for single sites' forms with the learned potential PET-MAD-S 1.6, which only proposes structures (112 atoms): 352 s on 4 vCPUs (AMD EPYC).", "r²SCAN relaxations of one site, in our DFT code (112 atoms): 430 s on 8 vCPUs (AMD EPYC).", "r²SCAN single points at the full cutoff, on the fine mesh with a search for lower electronic states, and on the coarse mesh, in our DFT code (112 atoms): 525 s on 32 vCPUs (AMD EPYC).", "a search for forms and paths with the learned potential PET-MAD-S 1.6, which only proposes structures, 2 runs (113 atoms): 3,141 to 4,225 s each on 8 vCPUs (AMD EPYC, Intel Xeon).", "a stretch of the search for the lowest path, which is many r²SCAN relaxations and elastic bands, in our DFT code, 9 runs (113 atoms): 2,202 to 3,932 s each on 16 vCPUs (AMD EPYC, AMD EPYC 9755, Intel Xeon).", "single points in HSE06, in our DFT code (113 atoms): 2,500 s on 32 vCPUs (AMD EPYC 9755)."]}